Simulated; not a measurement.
{"formula": "Ag2V2O7", "space_group": "C2/c", "property": "magnetic ground state among collinear orders", "method": {"name": "r²SCAN", "program": "dft", "known_error": "On insulators without a U in our tests, it told rightly whether a magnet has a net moment or is an antiferromagnet in 124 of 135, missed measured ordered moments by 0.4 μB on average, and gave an order to 9 of 22 that really have none. Its competing phases and elements may have used any of our builds. Put on one zero, their energies agreed within 0.13 meV per atom in nine of ten, but about one magnetic run in fifty ended in another state."}, "notes": ["The moments are spins alone, and a site's is that within a sphere whose radius is about 0.4 of its atom's shortest bond.", "A label such as O2 counts that element's sites, in the structure's order."], "caution": "Some of these results are doubtful; see the notes after them.", "structure": {"cell": {"a": 8.242, "b": 8.695, "c": 10.373, "beta": 113.68}, "sites": [["Ag", "8f", 0.2042, 0.0612, 0.4887], ["V", "8f", 0.214, 0.2753, 0.7827], ["O", "4e", 0, 0.65, 0.25], ["O", "8f", 0.1344, 0.1038, 0.1061], ["O", "8f", 0.2345, 0.1014, 0.8523], ["O", "8f", 0.2409, 0.2558, 0.6241]], "relaxed_in": "r²SCAN", "starting_structure": "a guess, made by putting other elements into another crystal's structure, and relaxing or resizing it with learned potentials"}, "values": {"magnetic_order": "antiferromagnetic", "kind_of_order_is_decided_in_this_method": true, "net_moment_μB_per_formula_unit": 0.0, "site_moments_μB": {"Ag": [0.35, -0.35], "O2": [0.05, -0.05], "O3": [0.05, -0.05]}, "list_of_orders": [{"order": "the ground state's order (spins opposed in all of the Ag–Ag pairs at 3.39 Å, all at 3.63 Å and none at 4.72 Å)", "energy_meV_per_magnetic_atom": -23}, {"order": "spins opposed in all of the Ag–Ag pairs at 3.39 Å, none at 3.63 Å and all at 4.72 Å", "energy_meV_per_magnetic_atom": -23}, {"order": "spins opposed in all of the Ag–Ag pairs at 3.39 Å, none at 3.63 Å and none at 4.72 Å", "energy_meV_per_magnetic_atom": -9.3}, {"order": "spins opposed in all of the Ag–Ag pairs at 3.39 Å, all at 3.63 Å and all at 4.72 Å", "energy_meV_per_magnetic_atom": -9.1}, {"order": "no moments", "energy_meV_per_magnetic_atom": 0}]}, "ground_state": {"method": "r²SCAN", "program": "dft", "energy_above_hull_meV_per_atom": 53}, "notes_on_the_results": {"notes": ["By their coarse meshes of k-points, the list's energies can be several meV off.", "Spins are opposed in all of the Ag–Ag pairs at 3.35 Å and in all at 3.63 Å. The spins form alternating (1 1 −1) layers, 2.2 to 3.6 Å apart.", "This is the lowest state found from 11 collinear starts. The list's distances and energies, per Ag, are from rougher runs with fewer k-points, on the structure relaxed from parallel spins. With the two compared states relaxed and with the full k-points, this state lies 26 meV per Ag below the state without moments. In the list, the state at 0 is a metal.", "Without a U, the gap in r²SCAN of a compound with moments on an open d shell can be several times too narrow."]}}